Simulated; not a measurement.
{"formula": "FrCuPuSe3", "space_group": "Cmcm", "property": "effective masses", "method": {"name": "r²SCAN+rVV10 without spin–orbit coupling or phonons, as the bare bands' conductivity masses, averaged over each edge's carriers at 300 K", "program": "The DFT code and BoltzTraP2 26.3.1", "known_error": "We have no test on magnets or on bands as narrow as its electrons', whose masses depend strongly on the functional, and whose real carriers often hop as small polarons."}, "notes": ["A carrier's mass is the harmonic mean over directions.", "The distance to the next band is the least at one k-point, among the states within 0.1 eV of the edge.", "The moments are held in their order, which a real crystal may have lost at 300 K. Another order, even of nearly the same energy, can halve or double a heavy mass.", "Values are capped at 50 mₑ. A heavier mass is only rough, and the interpolation's noise can make it far too light.", "In reality an actinide's 5f bands are much changed by spin–orbit coupling and by correlation, which are left out, so the figures for any edge that is made of them are only a rough guide.", "The remaining notes are on the crystal's structure and ground state.", "Nearly all the compounds of Fr from which the hull is built are copies of like elements' compounds, so a missing competing phase is likelier than usual.", "A partly filled 5f shell has several states in r²SCAN, and a calculation can end in one that is up to 0.1 eV per atom above the lowest, with another gap and another ranking of the magnetic orders.", "r²SCAN puts the filled 5f levels of plutonium too high and the empty ones too low, so the real gap may be much wider than r²SCAN's.", "r²SCAN+rVV10 can choose the wrong magnetic order, or give one to a crystal that really has none."], "caution": "Some of these results are doubtful; see the notes after them.", "values": {"electron_mass_mₑ": 9.7, "electron_masses_by_direction_mₑ": {"along a": 4.1, "along c": 16, "along b": "over 50"}, "electron_density_of_states_mass_mₑ": 7.3, "effective_density_of_conduction_states_at_300_K_per_cm3": 5e+20, "distance_to_the_next_conduction_band_of_its_spin_eV": 0.0, "hole_mass_mₑ": 2.4, "hole_masses_by_direction_mₑ": {"along c": 0.94, "along a": 6.0, "along b": "over 50"}, "hole_density_of_states_mass_mₑ": 3.8, "effective_density_of_valence_states_at_300_K_per_cm3": 1.9e+20, "distance_to_the_next_valence_band_of_its_spin_eV": 0.15}, "structure": {"cell": {"a": 4.148, "b": 15.961, "c": 10.701}, "sites": [["Fr", "4c", 0, 0.2584, 0.25], ["Cu", "4c", 0, 0.5349, 0.25], ["Pu", "4a", 0, 0, 0], ["Se", "4c", 0, 0.9469, 0.25], ["Se", "8f", 0, 0.3857, 0.5581]], "relaxed_in": "r²SCAN+rVV10", "starting_structure": "a guess, made by putting other elements into another crystal's structure, with its cell estimated from like compounds, by learned potentials and a fit to DFT's volumes"}, "ground_state": {"method": "r²SCAN+rVV10", "program": "dft", "energy_above_hull_meV_per_atom": 0, "magnetic_order": "antiferromagnetic", "kind_of_order_is_decided_in_this_method": false}, "notes_on_the_results": {"notes": ["Electrons: 4.09 mₑ along a, 15.8 along c and over 5600 along b, with a harmonic mean of 9.73. Their density-of-states mass, with all bands and valleys, is 7.31 mₑ. At the edge's own wavevector, the next band of its spin lies 0.06 eV higher. Among the states within 0.1 eV of the edge, that vertical distance falls to zero.", "Holes: 0.94 mₑ along c, 6.00 along a and over 12000 along b, with a harmonic mean of 2.43. Their density-of-states mass, with all bands and valleys, is 3.81 mₑ. At the edge's own wavevector, the next band of its spin lies 0.26 eV lower. Among the states within 0.1 eV of the edge, that vertical distance falls to about 0.15 eV.", "The gap of these bands, 0.23 eV, is well under HSE06's, 0.97, so their edges may be other states than the real ones, or have other shapes.", "The magnetic cell is twice as large as the crystal's primitive cell. That folds the bands, so the next band can be the same one, brought from another wavevector.", "The remaining notes are on the crystal's structure and ground state.", "The ground state's moments on plutonium are the spins alone, without the orbital moments that spin–orbit coupling brings. The real moments on plutonium, and their order, may be quite different, or they may vanish.", "The magnetic order is undecided, since the lowest states are too close to rank with confidence.", "The ground state's band edges weren't searched for again with spin–orbit coupling, so its gap with that may be too wide."]}, "run_times": {"this_property": ["r²SCAN+rVV10 single point with band energies, 8 runs (24 atoms, 60 k-points, spin-polarised): from 4.7 min (bands at 22 k-points) to 28 min (bands at 160 k-points) on 16 vCPUs, summing to 1.8 h.", "BoltzTraP2, band interpolation and Boltzmann transport (24 atoms, 32 bands, 368 irreducible k-points): 5 s on 4 vCPUs (Intel Xeon).", "Together these used 30 vCPU-hours."]}}